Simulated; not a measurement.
{"material": "amorphous Si₆₂Al₂₆Y₁₂ oxynitride with 5% N", "family": "silicate, aluminate and oxynitride glasses", "design": {"Al": 26, "Mg": 0, "Sr": 0, "La": 0, "Y": 12, "Sc": 0, "Ta": 0, "Ti": 0, "nitrogen": 5}, "nominal_atomic_percent": {"Si": 22.42, "Al": 9.4, "Y": 4.34, "O": 60.65, "N": 3.19}, "method": "One small cell of this glass, which a learned potential quenched from the melt. r²SCAN in the DFT code relaxed the atoms without spin, in a cell whose volume the potential had set, and HSE06 was run on the result. A gap lies between a cell's highest filled and lowest empty levels at Γ, so tail and defect states count. The formation energy is from the elements' crystals and O₂ and N₂ molecules, with no correction. The quench is many orders of magnitude faster than any real melt's, and the glass has no hydrogen or pores, so a deposited film may be denser or lighter. This composition may crystallise, unmix or lose nitrogen when it is really melted.", "check_against_measurements": "None of these values has been checked against measurements.", "atoms_in_the_cell": {"Al": 7, "N": 2, "O": 48, "Si": 18, "Y": 3}, "shows_crystalline_order": false, "formation_energy_ev_per_atom": -2.94, "r2scan_gap_ev": 3.79, "hse06_gap_ev": 4.762, "relaxation": {"converged": true, "steps": 12, "energy_change_ev": -0.169, "largest_force_left_ev_per_angstrom": 0.038}, "structure_from_the_learned_potential": {"cubic_cell_side_angstrom": 10.235, "positions_angstrom": {"Al": [[0.722, 8.908, 3.266], [9.599, 1.866, 5.152], [3.306, 2.783, 0.329], [0.787, 7.014, 0.966], [1.171, 2.059, 2.508], [8.801, 0.984, 2.059], [7.217, 7.144, 3.693]], "N": [[1.737, 6.935, 9.511], [9.609, 2.208, 3.352]], "O": [[8.693, 10.069, 0.441], [0.729, 8.852, 1.316], [1.705, 0.299, 3.21], [2.591, 6.467, 1.531], [5.675, 0.231, 6.34], [8.608, 6.452, 4.521], [3.394, 8.803, 6.46], [9.45, 4.798, 2.634], [9.61, 3.26, 6.149], [4.746, 3.674, 3.425], [6.126, 10.15, 0.161], [6.019, 4.499, 8.423], [4.004, 1.133, 0.605], [9.429, 6.524, 0.448], [3.311, 6.611, 4.498], [4.438, 2.823, 7.174], [0.711, 5.134, 4.824], [2.173, 6.694, 6.83], [3.835, 8.597, 0.276], [7.53, 7.492, 2.025], [2.586, 3.05, 9.053], [7.235, 3.589, 3.604], [1.404, 8.476, 4.904], [6.919, 5.501, 0.403], [4.46, 10.074, 8.409], [0.248, 1.173, 1.229], [8.155, 0.659, 5.551], [6.997, 2.314, 7.288], [9.299, 9.708, 3.386], [6.028, 4.296, 5.794], [5.953, 5.978, 3.763], [7.011, 8.658, 4.527], [0.279, 5.242, 7.619], [7.684, 10.149, 8.162], [7.435, 7.939, 9.672], [4.46, 6.13, 9.819], [2.702, 1.037, 7.338], [7.185, 0.658, 2.987], [0.457, 7.037, 2.913], [10.22, 7.876, 7.638], [3.598, 0.679, 5.164], [4.923, 3.667, 0.475], [7.987, 2.589, 1.431], [1.999, 3.57, 6.535], [2.06, 2.612, 4.034], [0.694, 10.22, 9.116], [0.782, 0.884, 5.542], [2.212, 3.204, 1.61]], "Si": [[4.498, 10.008, 10.002], [7.459, 9.536, 9.666], [2.651, 7.587, 5.557], [2.165, 1.094, 4.601], [1.0, 6.679, 7.998], [0.182, 10.053, 0.336], [0.56, 4.326, 6.319], [3.216, 7.047, 0.097], [7.832, 9.925, 4.139], [4.061, 0.082, 6.735], [2.876, 2.665, 7.543], [7.069, 0.75, 6.903], [8.612, 3.422, 2.733], [5.58, 4.969, 9.907], [7.874, 6.838, 0.61], [5.883, 3.507, 7.177], [5.961, 4.459, 4.2], [9.889, 5.903, 3.786]], "Y": [[2.836, 4.876, 3.276], [1.058, 9.593, 7.147], [5.835, 2.182, 2.017]]}}, "structure_relaxed_by_dft": {"cubic_cell_side_angstrom": 10.235, "positions_angstrom": {"Al": [[0.734, 8.911, 3.234], [9.638, 1.855, 5.148], [3.318, 2.748, 0.308], [0.771, 6.989, 0.976], [1.169, 2.032, 2.496], [8.791, 0.982, 2.028], [7.222, 7.159, 3.713]], "N": [[1.691, 6.926, 9.528], [9.602, 2.193, 3.344]], "O": [[8.711, 10.038, 0.391], [0.713, 8.843, 1.311], [1.682, 0.326, 3.18], [2.594, 6.468, 1.547], [5.688, 0.279, 6.262], [8.607, 6.463, 4.543], [3.476, 8.806, 6.41], [9.424, 4.789, 2.657], [9.6, 3.263, 6.113], [4.738, 3.683, 3.55], [6.137, 10.085, 0.138], [6.015, 4.461, 8.482], [4.03, 1.104, 0.574], [9.419, 6.477, 0.453], [3.308, 6.509, 4.617], [4.448, 2.914, 7.04], [0.706, 5.149, 4.823], [1.988, 6.976, 6.87], [3.82, 8.581, 0.212], [7.567, 7.505, 2.05], [2.684, 3.089, 9.016], [7.198, 3.583, 3.562], [1.478, 8.512, 4.83], [6.881, 5.506, 0.467], [4.504, 10.086, 8.363], [0.22, 1.172, 1.206], [8.165, 0.67, 5.546], [6.992, 2.301, 7.323], [9.301, 9.689, 3.397], [6.193, 4.354, 5.835], [5.965, 5.984, 3.762], [6.997, 8.673, 4.552], [0.231, 5.286, 7.587], [7.656, 10.111, 8.136], [7.437, 7.889, 9.67], [4.42, 6.088, 9.818], [2.764, 1.07, 7.282], [7.194, 0.639, 2.968], [0.452, 7.014, 2.908], [10.061, 7.939, 7.808], [3.6, 0.66, 5.08], [4.924, 3.66, 0.547], [7.966, 2.587, 1.43], [1.966, 3.593, 6.551], [2.025, 2.61, 4.034], [0.845, 10.23, 9.144], [0.793, 0.844, 5.562], [2.244, 3.156, 1.609]], "Si": [[4.518, 9.98, 9.956], [7.464, 9.483, 9.641], [2.664, 7.616, 5.545], [2.148, 1.085, 4.589], [0.861, 6.731, 8.056], [0.207, 10.046, 0.311], [0.535, 4.34, 6.319], [3.186, 7.027, 0.085], [7.84, 9.916, 4.129], [4.087, 0.092, 6.676], [2.913, 2.69, 7.503], [7.064, 0.748, 6.902], [8.604, 3.409, 2.735], [5.563, 4.961, 9.95], [7.87, 6.822, 0.632], [5.922, 3.529, 7.185], [5.987, 4.489, 4.247], [9.869, 5.908, 3.794]], "Y": [[2.814, 4.862, 3.322], [1.118, 9.474, 7.181], [5.805, 2.216, 2.091]]}}, "run_times": ["a learned potential's quench at 7 K/ps in LAMMPS, 4 melts to a run, 4 runs (401 atoms): 3,247 to 4,013 s each on 4 vCPUs (AMD EPYC, Intel Xeon).", "a learned potential's quench of 6 small cells in LAMMPS (80 atoms): 170 s on 4 vCPUs (AMD EPYC).", "r²SCAN relaxation, 6 runs (78 to 80 atoms): 29 to 60 s each on 16 vCPUs (AMD EPYC, Intel Xeon).", "r²SCAN single point, 6 runs (78 to 80 atoms): 8 to 23 s each on 16 vCPUs (Intel Xeon).", "HSE06 single point, 6 runs (78 to 80 atoms): 16 to 35 s each on 16 vCPUs (AMD EPYC, Intel Xeon)."]}